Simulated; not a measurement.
{"formula": "Cs2Li3GaSe4", "space_group": "Ibam", "property": "Bader charges", "method": {"name": "r²SCAN+rVV10, with Bader's analysis of the density", "program": "our DFT code", "known_error": "In our tests on over 100 crystals, our DFT code's and VASP's mean charges of an element differed by 0.01 e in the median, and by about 0.3 e at most, in perchlorates, where our DFT code's match a calculation with all the electrons."}, "notes": ["A Bader charge is not an oxidation state: in a salt it's usually smaller, and in an alloy it also counts how the atoms share the space.", "Our own script averages the atoms' charges, and gives any maximum of the density on a bond between two like atoms of a non-metal or metalloid to those atoms.", "The remaining notes are on the crystal's structure and ground state.", "The gap in r²SCAN+rVV10 is typically 20 to 30% too narrow, by our tests."], "structure": {"cell": {"a": 6.039, "b": 12.037, "c": 14.352}, "sites": [["Cs", "8j", 0.2369, 0.1266, 0], ["Li", "4a", 0, 0, 0.25], ["Li", "8g", 0, 0.2434, 0.25], ["Ga", "4b", 0.5, 0, 0.25], ["Se", "16k", 0.2313, 0.381, 0.154]], "relaxed_in": "r²SCAN+rVV10", "starting_structure": "a guess, made by putting other elements into another crystal's structure, and relaxing or resizing it with learned potentials"}, "values": {"mean_charges_e": {"Cs": 0.79, "Li": 0.88, "Ga": 1.03, "Se": -1.31}, "mean_basin_volumes_Å3": {"Cs": 36.8, "Li": 3.7, "Ga": 14.3, "Se": 40.4}}, "ground_state": {"method": "r²SCAN+rVV10", "program": "our DFT code", "energy_above_hull_meV_per_atom": 0, "magnetic_order": "none"}, "run_times": {"this_property": ["Our DFT code, r²SCAN+rVV10 single point with Bader charges (20 atoms, 81 k-points): 22 s on 16 vCPUs (Intel Xeon)."]}}